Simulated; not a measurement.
{"property": "segregation of a dopant, solute or vacancy to a planar fault", "host": "InP", "host_structure": "zinc-blende", "fault": "coherent twin boundary on (1 1 1)", "guest": "Y on a site of In, neutral", "series": ["Guests on sites of In at the coherent twin boundary on (1 1 1) in zinc-blende InP"], "definition": "A segregation energy is that of the cell with the guest at a site, less that with it at the reference, 8.2 Å from the fault's middle. A negative one means that the fault binds the guest. The twin is a rotated one, which keeps the crystal's polarity. The record is for this charge alone, which needn't be the stable one.", "method": "r²SCAN in VASP 6.6.1, with plane waves and PAW, in a fixed periodic cell of 240 sites, in which the faults lie 17 Å apart and the guest 14.6 Å from its images. The learned potential PET-MAD, which knows no charge, relaxed 20 starts, with the guest or its neighbours pushed off each site. r²SCAN relaxed every atom, from each ideal site, shaken and without symmetry. It took the PAW files P, In and Y_sv, and our own optimiser moved the atoms. Any Bader charges are critic2's, on VASP's grid, and any moments are within the PAW spheres. The plane waves had a cutoff of 350 eV, with Gaussian smearing of 0.01 eV, and energies are taken to zero width. The k-mesh was 2×2×1, shifted off Γ. Each final structure was run with and without spin, unless it had closed shells and a gap of over 0.4 eV, and the lower state kept. HSE06 and PBEsol repeated the main sites as single points on r²SCAN's structures, at 350 and 350 eV. The structures were scaled by 0.998 for PBEsol, which brings the pure host to that functional's own volume. HSE06 began from r²SCAN's spin, at the one k-point (¼, ¼, ¼) and with a coarser grid for the orbitals, and its energies add r²SCAN's change from those to its own mesh and grid. There is no spin–orbit coupling, and no vibration or temperature. Neighbours are listed out to 3.14 Å, or to 1.22 times the nearest one's distance if that is more. The clean fault's and the perfect crystal's values are from smaller cells, with their own meshes and cutoffs.", "known_errors": "No segregation energy has been checked against a measurement. Wider or longer cells moved ten guests' energies by 0.003 eV (3%) on average, and at most by 0.019. A search with about three times the starts, and harder shakes, changed one of 32 cases drawn at random by over 0.01 eV: an interstitial H, by 0.08. None of those guests had a lone pair. Any checks and tests that are quoted were made in another program, our DFT code, on like cells. On 33 cases in semiconductors, the two programs' segregation energies differed on average by 0.005 eV (2%) in r²SCAN and 0.004 (2%) in HSE06, and at most by 0.04 of 1.5 eV.", "segregation_energy_on_the_site_nearest_the_fault's_middle_eV": {"r2SCAN": -0.045, "HSE06": -0.042, "PBEsol": -0.049}, "agreement": "The methods agree on the sign. They span 0.007, or 15% of their mean size.", "lowest_site_near_the_fault": {"height_ang": 2.15, "segregation_energy_eV": {"r2SCAN": -0.052, "HSE06": -0.049, "PBEsol": -0.048}}, "sites": [{"height_ang": -1.29, "segregation_energy_eV": {"r2SCAN": -0.045, "HSE06": -0.042, "PBEsol": -0.049}, "r2SCAN": {"without_the_guest": {"stacking": "hexagonal", "neighbours_ang": "3 P at 2.576, 1 P at 2.582"}, "neighbours_ang": "2 P at 2.686, 2 P at 2.689", "move_off_the_site_ang": 0.01, "bader_charge_e": 1.8, "gap_on_a_mesh_that_misses_the_band_edges_eV": 1.75}}, {"height_ang": 2.15, "segregation_energy_eV": {"r2SCAN": -0.052, "HSE06": -0.049, "PBEsol": -0.048}, "r2SCAN": {"without_the_guest": {"stacking": "cubic", "neighbours_ang": "4 P at 2.574"}, "neighbours_ang": "3 P at 2.688, 1 P at 2.703", "move_off_the_site_ang": 0.06, "bader_charge_e": 1.9, "gap_on_a_mesh_that_misses_the_band_edges_eV": 1.75}}, {"height_ang": -4.73, "segregation_energy_eV": {"r2SCAN": -0.006}, "r2SCAN": {"without_the_guest": {"stacking": "cubic", "neighbours_ang": "4 P at 2.575"}, "neighbours_ang": "4 P at 2.686", "move_off_the_site_ang": 0.0, "bader_charge_e": 1.8, "gap_on_a_mesh_that_misses_the_band_edges_eV": 1.75}}, {"height_ang": 5.58, "segregation_energy_eV": {"r2SCAN": 0.0}, "r2SCAN": {"without_the_guest": {"stacking": "cubic", "neighbours_ang": "4 P at 2.575"}, "neighbours_ang": "4 P at 2.688", "move_off_the_site_ang": 0.0, "bader_charge_e": 1.8, "gap_on_a_mesh_that_misses_the_band_edges_eV": 1.75}}, {"height_ang": -8.16, "role": "the reference", "stands_at_eV": 0.0, "r2SCAN": {"without_the_guest": {"stacking": "cubic", "neighbours_ang": "4 P at 2.575"}, "neighbours_ang": "4 P at 2.688", "move_off_the_site_ang": 0.0, "bader_charge_e": 1.8, "gap_on_a_mesh_that_misses_the_band_edges_eV": 1.75}}], "change_in_the_fault's_energy_for_each_percent_of_those_sites_mJ_per_m2": {"about": "It's an estimate for dilute guests spread at random, with no segregation. One part sums the energies on the 3 atomic planes of In nearest the fault, and is uncertain by about 0.2, from the reference alone. The other is from the fault's own stress, as each per cent changes the lattice by +0.063%, taken as alike along all axes.", "r2SCAN": -1.0, "its_parts": {"from_the_sites": -1.1, "from_the_lattice": 0.1}}, "relaxation_volume_at_the_reference_from_the_cell's_pressure_r2SCAN_ang3": 10.0, "clean_fault_r2SCAN": {"energy_mJ_per_m2": 8.3, "expansion_along_the_normal_ang": 0.007, "volume_for_each_site_ang3": 26.29}, "perfect_crystal_r2SCAN": {"space_group": "F-43m (216)", "unstrained_cell_to_which_the_indices_refer": {"a_ang": 5.946, "b_ang": 5.946, "c_ang": 5.946, "alpha": 90.0, "beta": 90.0, "gamma": 90.0}, "bulk_modulus_at_fixed_shape_and_sites_GPa": 70, "unstrained_gap_on_its_own_denser_mesh_eV": 0.94}, "structures_r2SCAN": {"about": "The atoms are those nearest the guest, in Å from it, with z along the fault's normal.", "cell_ang": [[12.614, -7.283, 0.0], [0.0, 14.566, 0.0], [0.0, 0.0, 34.347]], "at_a_height_of_-1.29_ang": ["Y 0.000 0.000 0.000", "P 0.001 0.000 2.684", "P -2.190 1.264 -0.914", "P 2.190 1.264 -0.914", "P 0.000 -2.528 -0.914", "In 4.241 0.012 -0.017", "In -2.109 -3.679 -0.017", "In -4.241 0.012 -0.017", "In -2.131 3.667 -0.017", "In 2.132 3.667 -0.017", "In 2.110 -3.680 -0.017", "In -2.117 1.223 3.467", "In 2.118 1.223 3.467", "In 0.001 -2.445 3.467", "In 2.129 1.228 -3.479", "In -2.129 1.229 -3.480", "In 0.000 -2.459 -3.480"], "at_the_reference": ["Y 0.000 0.000 0.000", "P 2.191 1.265 -0.905", "P 0.000 -2.530 -0.904", "P -2.191 1.265 -0.904", "P 0.001 -0.001 2.689", "In 2.128 3.667 -0.009", "In 4.241 0.009 -0.009", "In -2.112 -3.678 -0.009", "In -4.241 0.008 -0.009", "In -2.128 3.668 -0.009", "In 2.113 -3.678 -0.009", "In -2.116 -1.222 3.471", "In 2.117 -1.222 3.471", "In 0.001 2.444 3.471", "In -2.129 1.229 -3.470", "In 2.130 1.229 -3.470", "In 0.000 -2.459 -3.469"]}, "run_times": ["r²SCAN relaxation of the perfect crystal, in VASP (2 atoms): 128 s on 16 vCPUs (AMD EPYC).", "r²SCAN relaxation of a fault, with single points of it and of the perfect crystal, in VASP (20 atoms): 197 s on 32 vCPUs (AMD EPYC).", "a search of a guest's sites and forms on the learned potential PET-MAD (240 atoms): 130 s on 16 vCPUs (AMD EPYC).", "r²SCAN runs of the wide cell without a guest, in VASP, 2 runs (240 atoms): 945 to 3,933 s each on 32 vCPUs (AMD EPYC).", "r²SCAN relaxation and single point of a guest at one site, in VASP, 5 runs (240 atoms): 1,735 to 2,796 s each on 32 vCPUs (AMD EPYC).", "HSE06 single points on r²SCAN's structures, in VASP, 3 runs (240 atoms): 6,504 to 7,677 s each on 32 vCPUs (AMD EPYC).", "PBEsol search for the perfect crystal's volume, in VASP (2 atoms): 20 s on 16 vCPUs (AMD EPYC).", "PBEsol single points on r²SCAN's structures, in VASP, 3 runs (240 atoms): 553 to 772 s each on 32 vCPUs (AMD EPYC)."]}